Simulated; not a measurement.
{"material": "R-3m LiPb(11-20) on Fd-3m La₂Zr₂O₇(110)", "family": "metals on semiconductors and insulators", "design": {"substrate": "La2Zr2O7", "film": "LiPb", "fit": 1}, "method": "One abrupt interface between two stoichiometric slabs in vacuum, at 0 K, with the film strained to the substrate. Indices are on the axes of each space group's standard setting. Each crystal was relaxed beforehand in r²SCAN+rVV10 in VASP. The learned potential PET-MAD ranked its faces and endings, and with D3 chose the arrangement, and but for magnetic metals and some other magnets set the film's thinning and inner displacements and each slab's far face, which DFT holds as they are. r²SCAN+rVV10 in our DFT code (PAW, 480 eV, dipole correction) relaxed up to 6 Å on each side of the interface, and the same atoms of each slab alone, for up to three pairs of endings. The values are those of the pair with the highest work of separation less the cost of its two cuts, which is the potential's less what the bare slabs gain in DFT. Band edges are those of the unstrained bulk crystals in HSE06, plus any spin–orbit shift from r²SCAN in VASP, lined up by the atoms' potentials in each slab's middle, and followed to the interface along any field there.", "check_against_measurements": {"summary": "The barriers were compared with published measurements on 249 pairs, whatever face was measured and with a pair's two barriers related by its measured gap, and were 0.45 eV off for electrons and 0.53 for holes (root mean square), with the largest misses on wide gaps. Their differences between two substrates under one metal beat predicting none, though for electrons only narrowly without the gaps of over 5 eV, but those between two metals on one substrate didn't: they were 0.44 eV off against 0.38, though 70% of those measured at 0.2 eV or more had the right sign. The works were compared with those of 62 pairs, mostly from liquid drops on ceramics or glass and then raised by 28% (the median by which the solid metals' calculated surface energies exceed their liquids' measured surface tensions), and were 0.76 J/m² too high on average, most of all on nitrides, SiC and diamond, and their differences were worse than predicting none (1.04 against 0.54 J/m²). The dipole is unchecked. Where two metals' barriers were calculated to differ by 0.65 eV or more, the measured difference was typically a third of that, so a ranking of metals is the calculation's, and may not hold in real contacts. The 25 electron barriers that were calculated at 0.6 eV or less, with 1.5 eV or more for holes, were 0.5 eV too low on average. About a fifth of the library was added after this comparison: most of its magnets, ordered alloys and semimetals, every crystal of over 24 atoms, and those with Pr, Nd or a noble gas. Eleven electron barriers with those metals, seven of them Cr's, were then 0.77 eV off, or 0.43 without Cr on BN, which was 2.2 eV too low. Three more were stopped unfinished.", "properties": {"electron barrier": {"bar": "missed, with an error in a change of substrate of 0.63 eV, against a bar of 0.40 and 1.31 for predicting no change", "least_change_taken_as_resolved": "0.65 eV"}, "hole barrier": {"bar": "missed, with an error in a change of substrate of 0.80 eV, against a bar of 0.40 and 1.71 for predicting no change", "least_change_taken_as_resolved": "0.8 eV"}}, "failed": {"a barrier's change between two metals on one substrate": "an error of 0.44 eV, against a bar of 0.40 and 0.38 for predicting no change", "work of separation": "an error in a change of 1.04 J/m², against a bar of 0.45 and 0.54 for predicting no change"}}, "known_limit": "Against measurements of liquid metals on crystals with a gap, this method's works of separation did worse than predicting no change. They are those of ideal, clean faces, and can be many times the measured ones, above all on diamond, SiC and nitrides. Our DFT code often warns that a k-mesh, which is shifted off Γ, lacks the crystal's symmetry. For 107 bulk crystals with that warning, the HSE06 gaps were within 0.1 eV of VASP's. Its effect on the slabs is untested.", "warnings": ["Nothing tests how far the two crystals would react in time, or whether this interface could be grown. Other faces, endings or oxygen contents can give very different values."], "caution": "Some of these results are doubtful; see the notes after them.", "substrate": {"formula": "La2Zr2O7", "space_group": "Fd-3m", "lattice_lengths_A": [10.784, 10.784, 10.784], "face": "(110)", "cells_in_the_ending": 1, "outer_planes_before_relaxing": "O₂, LaZr at 0.3 Å, O₂ at 0.7 Å, La₂Zr₂O₆ at 2.2 Å (the cut goes through a plane of O₄, and leaves it partly filled, with O₂)", "on_the_relaxed_bare_face": "each element's outermost atom lies at a depth of 0.0 Å for O, 0.2 Å for La and 0.3 Å for Zr", "hse06_gap_eV": 5.55, "r2scan_rvv10_gap_without_spin_orbit_coupling_eV": 4.49, "spin_orbit_coupling_included": true, "bare_ionisation_energy_eV": 6.64, "bare_electron_affinity_eV": 1.1}, "film": {"formula": "LiPb", "space_group": "R-3m", "lattice_lengths_A": [4.973, 4.973, 6.115], "face": "(11-20)", "cells_in_the_ending": 1, "outer_planes_before_relaxing": "LiPb, LiPb at 2.5 Å", "on_the_relaxed_bare_face": "each element's outermost atom lies at a depth of 0.0 Å for Li and 0.1 Å for Pb", "note": "The lattice lengths are the unstrained crystal's, and the bare levels the strained film's.", "bare_work_function_eV": 3.85}, "fit": "9 cells of LiPb(11-20) on 2 of La₂Zr₂O₇(110), with [1-105] along [001], in 164.5 Å² and 310 atoms; the film is strained by +2.2% and +1.8% in the plane and −2.1% along its normal", "values": {"electron_barrier_eV": 1.71, "hole_barrier_eV": 3.84, "work_of_separation_J_per_m2": 0.58, "shortest_distance_across_A": 1.81, "interface_dipole_eV": 1.05}, "standard_errors": {}, "definitions": {"electron_barrier_eV": "The substrate's conduction edge less the Fermi level.", "hole_barrier_eV": "The Fermi level less the substrate's valence edge.", "work_of_separation_J_per_m2": "The energy to part the interface into two relaxed slabs, with the film still strained.", "shortest_distance_across_A": "The shortest distance between an atom of the substrate and one of the film.", "interface_dipole_eV": "How far joining raises the film's levels against the substrate's, from where a common vacuum level puts them."}, "search": ["the learned potential PET-MAD, with D3's dispersion, relaxed 32 placings, and has a work of separation of 0.57 J/m² for this one", "La₂Zr₂O₇ ends, before relaxing and in one cell of its face, in O₂, LaZr at 0.3 Å, O₂ at 0.7 Å, La₂Zr₂O₆ at 2.2 Å (the cut goes through a plane of O₄, and leaves it partly filled, with O₂)", "LiPb ends, before relaxing and in one cell of its face, in LiPb, LiPb at 2.5 Å"], "other_endings": [], "bonding": "shortest distance across 1.81 Å (Li–O, the film's atom first); contacts within 1.17 times their covalent radii and 0.7 Å of both atoms' shortest: Li–O 3.0 per nm² at 1.81–1.92 Å, Pb–Zr 1.2 per nm² at 3.22–3.35 Å, Pb–La 1.8 per nm² at 3.33–3.89 Å, Li–La 0.6 per nm² at 3.54 Å", "structure": {"cell_A": [[0.0, 10.784, 0.0], [-15.25, 0.0, 0.0], [0.0, 0.0, 44.8]], "symbols": "O O La Zr O O La La Zr Zr O O O O O O O O O O La La Zr Zr O O O O La La Zr Zr O O O O O O O O O O La La Zr Zr O O O O La La Zr Zr O O O O O O O O O O La La Zr Zr O O O O La La Zr Zr O O O O O O O O O O La La Zr Zr O O O O La La Zr Zr O O O O O O O O La Zr O O O O La Zr O O La La Zr Zr O O O O O O O O O O La La Zr Zr O O O O La La Zr Zr O O O O O O O O O O La La Zr Zr O O O O La La Zr Zr O O O O O O O O O O La La Zr Zr O O O O La La Zr Zr O O O O O O O O O O La La Zr Zr O O O O La La Zr Zr O O O O O O O O La Zr O O Li Pb Li Pb Li Pb Li Pb Li Pb Li Pb Li Pb Li Pb Li Pb Li Pb Li Pb Li Pb Li Pb Li Pb Li Pb Li Pb Li Pb Li Pb Li Pb Li Pb Li Pb Li Pb Li Pb Li Pb Li Pb Li Pb Li Pb Li Pb Li Pb Li Pb Li Pb Li Pb Li Pb Li Pb Li Pb Li Pb Li Pb Li Pb Li Pb Li Pb Li Pb Li Pb Li Pb Li Pb Li Pb", "substrate_atoms": 220, "positions_from_the_learned_potential_A": [[-1.7, 8.13, 6.53], [-5.93, 8.14, 6.52], [-3.82, 9.62, 6.75], [-7.63, 9.26, 6.85], [-6.13, 0.01, 7.08], [-1.49, 0.01, 7.08], [-5.7, 6.74, 8.53], [-1.93, 6.74, 8.52], [-5.82, 1.2, 8.69], [-1.81, 1.2, 8.69], [-3.82, 8.34, 8.56], [-7.63, 5.55, 8.68], [-7.63, 2.13, 8.62], [-3.81, 0.68, 8.4], [-7.62, 8.57, 8.68], [-3.81, 5.23, 8.61], [-6.03, 10.75, 10.22], [-5.37, 2.71, 10.07], [-2.26, 2.71, 10.07], [-1.6, 10.75, 10.22], [-7.63, 4.05, 10.37], [-3.81, 9.31, 10.61], [-7.63, 9.36, 10.6], [-3.81, 4.12, 10.38], [-1.6, 8.11, 10.85], [-2.24, 5.39, 10.88], [-5.38, 5.39, 10.88], [-6.03, 8.11, 10.86], [-1.91, 1.35, 12.42], [-5.72, 1.35, 12.42], [-1.91, 6.74, 12.42], [-5.72, 6.74, 12.42], [-7.63, 2.7, 12.42], [-3.81, 0.0, 12.42], [-3.81, 7.63, 12.42], [-7.63, 5.85, 12.42], [-3.81, 3.16, 12.42], [-7.63, 10.32, 12.42], [-2.23, 5.39, 13.99], [-1.58, 8.09, 13.99], [-6.05, 8.09, 13.99], [-5.39, 5.39, 13.99], [-3.81, 9.44, 14.32], [-7.63, 4.04, 14.32], [-3.81, 4.04, 14.32], [-7.63, 9.44, 14.32], [-5.39, 2.7, 14.65], [-6.05, 0.0, 14.65], [-1.58, 0.0, 14.65], [-2.23, 2.7, 14.65], [-5.72, 6.74, 16.23], [-1.91, 6.74, 16.23], [-5.72, 1.35, 16.23], [-1.91, 1.35, 16.23], [-3.81, 8.09, 16.23], [-7.63, 5.39, 16.23], [-7.63, 2.23, 16.23], [-3.81, 0.46, 16.23], [-7.63, 8.55, 16.23], [-3.81, 4.93, 16.23], [-6.05, 0.0, 17.81], [-5.39, 2.7, 17.81], [-2.23, 2.7, 17.81], [-1.58, 0.0, 17.81], [-7.63, 4.04, 18.13], [-3.81, 9.44, 18.13], [-7.63, 9.44, 18.13], [-3.81, 4.04, 18.13], [-1.58, 8.09, 18.46], [-2.23, 5.39, 18.46], [-5.39, 5.39, 18.46], [-6.05, 8.09, 18.46], [-1.91, 1.35, 20.04], [-5.72, 1.35, 20.04], [-1.91, 6.74, 20.04], [-5.72, 6.74, 20.04], [-7.63, 2.7, 20.04], [-3.81, 0.0, 20.04], [-3.81, 7.63, 20.04], [-7.63, 5.85, 20.04], [-3.81, 3.16, 20.04], [-7.63, 10.32, 20.04], [-2.25, 5.41, 21.59], [-1.6, 8.11, 21.61], [-6.03, 8.1, 21.61], [-5.38, 5.38, 21.57], [-3.8, 9.28, 21.84], [-7.6, 4.04, 22.08], [-3.82, 4.11, 22.06], [-7.62, 9.38, 21.89], [-5.37, 2.7, 22.41], [-5.98, 10.74, 22.28], [-1.65, 10.77, 22.25], [-2.21, 2.76, 22.32], [-5.71, 6.74, 23.86], [-1.94, 6.72, 23.99], [-5.79, 1.19, 23.83], [-1.8, 1.3, 23.72], [-3.78, 8.35, 23.96], [-7.63, 5.53, 23.76], [-7.59, 2.12, 23.94], [-3.78, 0.98, 24.27], [-7.7, 8.58, 23.78], [-3.8, 5.23, 23.83], [-6.07, 10.55, 25.3], [-1.44, 0.01, 25.23], [-3.59, 9.79, 25.75], [-15.19, 9.37, 25.64], [-1.64, 8.3, 26.16], [-6.3, 7.7, 25.96], [-9.32, 8.13, 6.53], [-13.55, 8.14, 6.52], [-11.44, 9.62, 6.75], [-0.0, 9.26, 6.85], [-13.76, 0.01, 7.08], [-9.12, 0.01, 7.08], [-13.32, 6.74, 8.53], [-9.55, 6.74, 8.52], [-13.44, 1.2, 8.69], [-9.44, 1.2, 8.69], [-11.44, 8.34, 8.56], [-15.25, 5.55, 8.68], [-15.25, 2.13, 8.62], [-11.44, 0.68, 8.4], [-15.25, 8.57, 8.68], [-11.44, 5.23, 8.61], [-13.65, 10.75, 10.22], [-13.0, 2.71, 10.07], [-9.88, 2.71, 10.07], [-9.22, 10.75, 10.22], [-0.0, 4.05, 10.37], [-11.44, 9.31, 10.61], [-0.0, 9.36, 10.6], [-11.44, 4.12, 10.38], [-9.22, 8.11, 10.85], [-9.87, 5.39, 10.88], [-13.01, 5.39, 10.88], [-13.65, 8.11, 10.86], [-9.53, 1.35, 12.42], [-13.34, 1.35, 12.42], [-9.53, 6.74, 12.42], [-13.34, 6.74, 12.42], [-15.25, 2.7, 12.42], [-11.44, 0.0, 12.42], [-11.44, 7.63, 12.42], [-15.25, 5.85, 12.42], [-11.44, 3.16, 12.42], [-15.25, 10.32, 12.42], [-9.86, 5.39, 13.99], [-9.2, 8.09, 13.99], [-13.67, 8.09, 13.99], [-13.02, 5.39, 13.99], [-11.44, 9.44, 14.32], [-15.25, 4.04, 14.32], [-11.44, 4.04, 14.32], [-15.25, 9.44, 14.32], [-13.02, 2.7, 14.65], [-13.67, 0.0, 14.65], [-9.2, 0.0, 14.65], [-9.86, 2.7, 14.65], [-13.34, 6.74, 16.23], [-9.53, 6.74, 16.23], [-13.34, 1.35, 16.23], [-9.53, 1.35, 16.23], [-11.44, 8.09, 16.23], [-15.25, 5.39, 16.23], [-15.25, 2.23, 16.23], [-11.44, 0.46, 16.23], [-15.25, 8.55, 16.23], [-11.44, 4.93, 16.23], [-13.67, 0.0, 17.81], [-13.02, 2.7, 17.81], [-9.86, 2.7, 17.81], [-9.2, 0.0, 17.81], [-15.25, 4.04, 18.13], [-11.44, 9.44, 18.13], [-15.25, 9.44, 18.13], [-11.44, 4.04, 18.13], [-9.2, 8.09, 18.46], [-9.86, 5.39, 18.46], [-13.02, 5.39, 18.46], [-13.67, 8.09, 18.46], [-9.53, 1.35, 20.04], [-13.34, 1.35, 20.04], [-9.53, 6.74, 20.04], [-13.34, 6.74, 20.04], [-15.25, 2.7, 20.04], [-11.44, 0.0, 20.04], [-11.44, 7.63, 20.04], [-15.25, 5.85, 20.04], [-11.44, 3.16, 20.04], [-15.25, 10.32, 20.04], [-9.88, 5.4, 21.58], [-9.22, 8.12, 21.58], [-13.68, 8.12, 21.58], [-13.0, 5.41, 21.6], [-11.46, 9.28, 21.82], [-0.01, 4.12, 22.03], [-11.43, 4.12, 22.06], [-0.01, 9.37, 21.9], [-13.0, 2.74, 22.33], [-13.64, 10.76, 22.25], [-9.23, 10.76, 22.28], [-9.84, 2.74, 22.42], [-13.31, 6.69, 23.98], [-9.58, 6.74, 23.85], [-13.42, 1.28, 23.71], [-9.42, 1.23, 23.77], [-11.49, 8.29, 23.85], [-0.02, 5.54, 23.8], [-15.23, 2.2, 23.85], [-11.42, 0.87, 24.13], [-15.25, 8.55, 23.82], [-11.44, 5.19, 23.85], [-13.7, 0.0, 25.27], [-9.09, 0.08, 25.48], [-11.52, 9.71, 25.68], [-7.64, 9.17, 25.68], [-9.45, 8.05, 25.93], [-13.52, 8.14, 26.02], [-10.16, 6.89, 38.27], [-11.01, 9.88, 38.28], [-9.31, 9.29, 35.79], [-11.85, 7.49, 35.87], [-10.16, 6.89, 33.38], [-11.0, 9.88, 33.38], [-9.29, 9.41, 31.2], [-11.85, 7.56, 30.71], [-9.74, 7.32, 27.59], [-10.86, 10.03, 28.92], [-13.55, 8.08, 38.27], [-14.4, 0.3, 38.28], [-12.7, 10.49, 35.79], [-15.24, 8.69, 35.87], [-13.54, 8.09, 33.38], [-14.39, 0.3, 33.38], [-12.75, 0.02, 30.97], [-15.09, 8.83, 30.91], [-13.64, 7.61, 27.8], [-14.67, 0.01, 28.52], [-11.86, 2.09, 38.27], [-12.71, 5.09, 38.28], [-11.0, 4.5, 35.79], [-13.55, 2.7, 35.87], [-11.85, 2.09, 33.38], [-12.7, 5.09, 33.38], [-10.87, 4.71, 30.97], [-13.47, 3.03, 30.96], [-12.11, 1.95, 28.59], [-12.56, 4.92, 28.4], [-1.69, 9.28, 38.27], [-2.54, 1.49, 38.28], [-0.84, 0.9, 35.79], [-3.38, 9.89, 35.87], [-1.68, 9.28, 33.38], [-2.53, 1.5, 33.38], [-0.73, 1.08, 30.98], [-3.17, 9.86, 30.95], [-1.51, 8.6, 28.08], [-2.46, 1.04, 28.5], [-15.24, 3.29, 38.27], [-0.84, 6.29, 38.28], [-14.39, 5.7, 35.79], [-1.69, 3.9, 35.87], [-15.24, 3.29, 33.38], [-0.84, 6.29, 33.38], [-14.41, 5.9, 30.81], [-1.65, 3.99, 31.01], [-0.09, 3.01, 28.6], [-1.1, 5.79, 28.42], [-5.08, 10.48, 38.27], [-5.93, 2.69, 38.28], [-4.22, 2.1, 35.79], [-6.77, 0.3, 35.87], [-5.07, 10.48, 33.38], [-5.92, 2.69, 33.38], [-4.15, 2.14, 30.89], [-6.8, 0.63, 30.97], [-5.08, 10.46, 28.88], [-6.24, 2.64, 28.46], [-3.38, 4.49, 38.27], [-4.23, 7.49, 38.28], [-2.53, 6.89, 35.79], [-5.08, 5.1, 35.87], [-3.38, 4.49, 33.38], [-4.23, 7.49, 33.38], [-2.27, 6.98, 31.04], [-5.19, 5.16, 30.72], [-3.44, 3.98, 28.53], [-3.89, 7.3, 28.73], [-8.47, 0.89, 38.27], [-9.32, 3.89, 38.28], [-7.61, 3.3, 35.79], [-10.16, 1.5, 35.87], [-8.46, 0.9, 33.38], [-9.31, 3.89, 33.38], [-7.67, 3.55, 30.98], [-10.09, 1.69, 30.9], [-8.77, 0.98, 27.12], [-9.41, 3.81, 28.44], [-6.77, 5.69, 38.27], [-7.62, 8.68, 38.28], [-5.92, 8.09, 35.79], [-8.47, 6.29, 35.87], [-6.77, 5.69, 33.38], [-7.61, 8.68, 33.38], [-5.87, 8.25, 30.94], [-8.42, 6.47, 30.57], [-6.41, 6.89, 27.57], [-7.78, 9.28, 28.85]], "relaxed_positions_A": [[-1.7, 8.13, 6.53], [-5.93, 8.14, 6.52], [-3.82, 9.62, 6.75], [-7.63, 9.26, 6.85], [-6.13, 0.01, 7.08], [-1.49, 0.01, 7.08], [-5.7, 6.74, 8.53], [-1.93, 6.74, 8.52], [-5.82, 1.2, 8.69], [-1.81, 1.2, 8.69], [-3.82, 8.34, 8.56], [-7.63, 5.55, 8.68], [-7.63, 2.13, 8.62], [-3.81, 0.68, 8.4], [-7.62, 8.57, 8.68], [-3.81, 5.23, 8.61], [-6.03, 10.75, 10.22], [-5.37, 2.71, 10.07], [-2.26, 2.71, 10.07], [-1.6, 10.75, 10.22], [-7.63, 4.05, 10.37], [-3.81, 9.31, 10.61], [-7.63, 9.36, 10.6], [-3.81, 4.12, 10.38], [-1.6, 8.11, 10.85], [-2.24, 5.39, 10.88], [-5.38, 5.39, 10.88], [-6.03, 8.11, 10.86], [-1.91, 1.35, 12.42], [-5.72, 1.35, 12.42], [-1.91, 6.74, 12.42], [-5.72, 6.74, 12.42], [-7.63, 2.7, 12.42], [-3.81, 0.0, 12.42], [-3.81, 7.63, 12.42], [-7.63, 5.85, 12.42], [-3.81, 3.16, 12.42], [-7.63, 10.32, 12.42], [-2.23, 5.39, 13.99], [-1.58, 8.09, 13.99], [-6.05, 8.09, 13.99], [-5.39, 5.39, 13.99], [-3.81, 9.44, 14.32], [-7.63, 4.04, 14.32], [-3.81, 4.04, 14.32], [-7.63, 9.44, 14.32], [-5.39, 2.7, 14.65], [-6.05, 0.0, 14.65], [-1.58, 0.0, 14.65], [-2.23, 2.7, 14.65], [-5.72, 6.74, 16.23], [-1.91, 6.74, 16.23], [-5.72, 1.35, 16.23], [-1.91, 1.35, 16.23], [-3.81, 8.09, 16.23], [-7.63, 5.39, 16.23], [-7.63, 2.23, 16.23], [-3.81, 0.46, 16.23], [-7.63, 8.55, 16.23], [-3.81, 4.93, 16.23], [-6.05, 0.0, 17.81], [-5.39, 2.7, 17.81], [-2.23, 2.7, 17.81], [-1.58, 0.0, 17.81], [-7.63, 4.04, 18.13], [-3.81, 9.44, 18.13], [-7.63, 9.44, 18.13], [-3.81, 4.04, 18.13], [-1.58, 8.09, 18.46], [-2.23, 5.39, 18.46], [-5.39, 5.39, 18.46], [-6.05, 8.09, 18.46], [-1.91, 1.35, 20.04], [-5.72, 1.35, 20.04], [-1.91, 6.74, 20.04], [-5.72, 6.74, 20.04], [-7.63, 2.7, 20.04], [-3.81, 0.0, 20.04], [-3.81, 7.63, 20.04], [-7.63, 5.85, 20.04], [-3.81, 3.16, 20.04], [-7.63, 10.32, 20.04], [-2.25, 5.42, 21.61], [-1.6, 8.11, 21.61], [-6.02, 8.09, 21.62], [-5.38, 5.38, 21.57], [-3.8, 9.29, 21.86], [-7.6, 4.03, 22.08], [-3.82, 4.11, 22.07], [-7.62, 9.37, 21.89], [-5.38, 2.69, 22.38], [-5.97, 10.74, 22.27], [-1.64, 10.77, 22.24], [-2.2, 2.75, 22.29], [-5.71, 6.73, 23.89], [-1.94, 6.71, 23.98], [-5.79, 1.19, 23.82], [-1.8, 1.31, 23.72], [-3.77, 8.34, 23.97], [-7.63, 5.51, 23.77], [-7.59, 2.12, 23.92], [-3.78, 0.94, 24.22], [-7.7, 8.57, 23.77], [-3.8, 5.2, 23.85], [-6.08, 10.55, 25.29], [-1.43, 0.01, 25.22], [-3.57, 9.8, 25.75], [-15.18, 9.36, 25.64], [-1.62, 8.33, 26.19], [-6.32, 7.69, 25.96], [-9.32, 8.13, 6.53], [-13.55, 8.14, 6.52], [-11.44, 9.62, 6.75], [-0.0, 9.26, 6.85], [-13.76, 0.01, 7.08], [-9.12, 0.01, 7.08], [-13.32, 6.74, 8.53], [-9.55, 6.74, 8.52], [-13.44, 1.2, 8.69], [-9.44, 1.2, 8.69], [-11.44, 8.34, 8.56], [-15.25, 5.55, 8.68], [-15.25, 2.13, 8.62], [-11.44, 0.68, 8.4], [-15.25, 8.57, 8.68], [-11.44, 5.23, 8.61], [-13.65, 10.75, 10.22], [-13.0, 2.71, 10.07], [-9.88, 2.71, 10.07], [-9.22, 10.75, 10.22], [-0.0, 4.05, 10.37], [-11.44, 9.31, 10.61], [-0.0, 9.36, 10.6], [-11.44, 4.12, 10.38], [-9.22, 8.11, 10.85], [-9.87, 5.39, 10.88], [-13.01, 5.39, 10.88], [-13.65, 8.11, 10.86], [-9.53, 1.35, 12.42], [-13.34, 1.35, 12.42], [-9.53, 6.74, 12.42], [-13.34, 6.74, 12.42], [-15.25, 2.7, 12.42], [-11.44, 0.0, 12.42], [-11.44, 7.63, 12.42], [-15.25, 5.85, 12.42], [-11.44, 3.16, 12.42], [-15.25, 10.32, 12.42], [-9.86, 5.39, 13.99], [-9.2, 8.09, 13.99], [-13.67, 8.09, 13.99], [-13.02, 5.39, 13.99], [-11.44, 9.44, 14.32], [-15.25, 4.04, 14.32], [-11.44, 4.04, 14.32], [-15.25, 9.44, 14.32], [-13.02, 2.7, 14.65], [-13.67, 0.0, 14.65], [-9.2, 0.0, 14.65], [-9.86, 2.7, 14.65], [-13.34, 6.74, 16.23], [-9.53, 6.74, 16.23], [-13.34, 1.35, 16.23], [-9.53, 1.35, 16.23], [-11.44, 8.09, 16.23], [-15.25, 5.39, 16.23], [-15.25, 2.23, 16.23], [-11.44, 0.46, 16.23], [-15.25, 8.55, 16.23], [-11.44, 4.93, 16.23], [-13.67, 0.0, 17.81], [-13.02, 2.7, 17.81], [-9.86, 2.7, 17.81], [-9.2, 0.0, 17.81], [-15.25, 4.04, 18.13], [-11.44, 9.44, 18.13], [-15.25, 9.44, 18.13], [-11.44, 4.04, 18.13], [-9.2, 8.09, 18.46], [-9.86, 5.39, 18.46], [-13.02, 5.39, 18.46], [-13.67, 8.09, 18.46], [-9.53, 1.35, 20.04], [-13.34, 1.35, 20.04], [-9.53, 6.74, 20.04], [-13.34, 6.74, 20.04], [-15.25, 2.7, 20.04], [-11.44, 0.0, 20.04], [-11.44, 7.63, 20.04], [-15.25, 5.85, 20.04], [-11.44, 3.16, 20.04], [-15.25, 10.32, 20.04], [-9.87, 5.39, 21.58], [-9.21, 8.12, 21.58], [-13.68, 8.12, 21.59], [-13.01, 5.4, 21.6], [-11.45, 9.31, 21.86], [-0.0, 4.1, 22.04], [-11.44, 4.12, 22.06], [-0.01, 9.37, 21.9], [-13.0, 2.72, 22.31], [-13.65, 10.77, 22.25], [-9.21, 10.76, 22.28], [-9.84, 2.72, 22.4], [-13.32, 6.69, 23.95], [-9.57, 6.71, 23.86], [-13.42, 1.27, 23.73], [-9.42, 1.24, 23.77], [-11.49, 8.25, 23.84], [-0.03, 5.53, 23.81], [-15.23, 2.21, 23.83], [-11.42, 0.74, 24.03], [-15.25, 8.54, 23.82], [-11.45, 5.16, 23.84], [-13.7, 0.02, 25.3], [-9.1, 0.08, 25.49], [-11.49, 9.66, 25.68], [-7.65, 9.16, 25.67], [-9.46, 8.04, 25.9], [-13.52, 8.12, 26.02], [-10.2, 6.76, 38.32], [-11.05, 9.76, 38.33], [-9.35, 9.17, 35.84], [-11.9, 7.37, 35.92], [-10.2, 6.77, 33.44], [-11.05, 9.76, 33.44], [-9.29, 9.42, 31.25], [-11.85, 7.48, 30.75], [-9.74, 7.26, 27.55], [-10.89, 9.92, 28.94], [-13.59, 7.96, 38.32], [-14.44, 0.18, 38.33], [-12.74, 10.37, 35.84], [-15.29, 8.57, 35.92], [-13.59, 7.96, 33.44], [-14.43, 0.18, 33.44], [-12.75, -0.08, 31.04], [-15.14, 8.71, 30.86], [-13.58, 7.62, 27.8], [-14.63, 0.07, 28.58], [-11.9, 1.97, 38.32], [-12.75, 4.97, 38.33], [-11.05, 4.38, 35.84], [-13.59, 2.58, 35.92], [-11.89, 1.97, 33.44], [-12.74, 4.97, 33.44], [-10.85, 4.63, 31.0], [-13.48, 2.91, 30.96], [-12.02, 1.91, 28.58], [-12.53, 4.9, 28.51], [-1.73, 9.16, 38.32], [-2.58, 1.37, 38.33], [-0.88, 0.78, 35.84], [-3.42, 9.77, 35.92], [-1.73, 9.16, 33.44], [-2.57, 1.37, 33.44], [-0.74, 1.03, 31.06], [-3.24, 9.86, 30.92], [-1.52, 8.66, 28.08], [-2.43, 1.17, 28.57], [-15.29, 3.17, 38.32], [-0.89, 6.17, 38.33], [-14.43, 5.57, 35.84], [-1.73, 3.78, 35.92], [-15.28, 3.17, 33.44], [-0.88, 6.17, 33.44], [-14.39, 5.81, 30.93], [-1.72, 3.89, 30.93], [-0.0, 3.05, 28.51], [-0.99, 5.89, 28.51], [-5.12, 10.36, 38.32], [-5.97, 2.57, 38.33], [-4.27, 1.98, 35.84], [-6.81, 0.18, 35.92], [-5.11, 10.36, 33.44], [-5.96, 2.57, 33.44], [-4.21, 2.15, 30.91], [-6.8, 0.52, 31.0], [-5.16, 10.53, 28.83], [-6.28, 2.68, 28.57], [-3.43, 4.37, 38.32], [-4.28, 7.36, 38.33], [-2.57, 6.77, 35.84], [-5.12, 4.97, 35.92], [-3.42, 4.37, 33.44], [-4.27, 7.37, 33.44], [-2.36, 6.94, 31.08], [-5.12, 5.16, 30.76], [-3.48, 4.07, 28.38], [-3.91, 7.27, 28.68], [-8.51, 0.77, 38.32], [-9.36, 3.77, 38.33], [-7.66, 3.18, 35.84], [-10.2, 1.38, 35.92], [-8.5, 0.78, 33.44], [-9.35, 3.77, 33.44], [-7.65, 3.55, 31.05], [-10.06, 1.64, 30.88], [-8.76, 0.98, 27.12], [-9.34, 3.85, 28.44], [-6.81, 5.57, 38.32], [-7.66, 8.56, 38.33], [-5.96, 7.97, 35.84], [-8.51, 6.17, 35.92], [-6.81, 5.57, 33.44], [-7.66, 8.56, 33.44], [-5.86, 8.23, 30.96], [-8.41, 6.44, 30.63], [-6.45, 6.82, 27.54], [-7.83, 9.17, 28.88]], "largest_force_eV_per_A": 0.035}, "notes_on_the_results": {"warnings": ["La₂Zr₂O₇'s bare levels, and so the dipole, are those of its partly filled plane, and may be far from a real surface's. So may the line-up, where the crystals hardly bond.", "The joined cell has rearranged, moving an atom of Li in LiPb by 1.7 Å, and another search could end elsewhere."]}, "run_times": ["structure search with the learned potential PET-MAD and D3 (310 atoms): 614 s on 16 vCPUs (Intel Xeon).", "r²SCAN+rVV10 potentials and edges of a bulk crystal in our DFT code (22 atoms): 9 s on 16 vCPUs (AMD EPYC).", "HSE06 band edges of a bulk crystal in our DFT code (22 atoms): 13 s on 60 vCPUs (AMD EPYC).", "r²SCAN+rVV10 relaxation of a slab in our DFT code, 3 runs (90 to 310 atoms): 125 to 3,340 s each on 16 vCPUs (Intel Xeon).", "r²SCAN+rVV10 single point of a slab in our DFT code (310 atoms): 549 s on 60 vCPUs (Intel Xeon).", "r²SCAN+rVV10 single point of a slab in our DFT code, 2 runs (90 to 220 atoms): 113 to 286 s each on 16 vCPUs (Intel Xeon)."]}